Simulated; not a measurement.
{"property": "how strain changes a point defect's energies", "host": "monoclinic ZrO2", "formula": "ZrO2", "defect": "Ta on a site of Zr paired with a vacancy of O", "symbol": "Ta_Zr–v_O", "method": "Plane-wave PAW DFT, in a supercell of 144 sites with one k-point away from Γ, Gaussian smearing of 0.01 eV and no symmetry, at 0 K and without vibrations, dispersion or spin–orbit coupling. Each charge starts from its own lowest site, structure and spin, which a search of many sites, rebonded shapes and random moves had found in r²SCAN and HSE06, without strain and with an older build. HSE06 relaxed the atoms to 0.005 eV/Å without strain, and to 0.01 at each strain of the series. DD-r²SCAN and r²SCAN each moved the atoms again, without strain. Each method has its own lattice and elastic constants, and its cutoff's middle is 510 eV in HSE06, 570 eV in DD-r²SCAN and 570 eV in r²SCAN. DD-r²SCAN is a dielectric-dependent global hybrid on r²SCAN, whose 20.6% of exact exchange is the inverse of r²SCAN's optical permittivity. Each relaxed cell was searched for lower electronic states, with an open shell's net spin held. A strained one starts from the unstrained structure and magnetic order, so another form may come lower under strain. Dipoles come from the stress less the perfect supercell's, averaged over the defect's own symmetry. Charged formation energies have Kumagai and Oba's correction, with r²SCAN's static permittivity and its slope in the strain. Their dipoles take the band edge's own slope, in place of the program's estimated offset.", "known_error": "Against measurements, and as a share of their mean size, HSE06 missed the volumes of 12 dopants in Si, Ge, GaAs and diamond by 20% on average, the pressure shifts of 16 levels in Si, Ge, GaAs and InP by 19%, and the traceless dipoles of 6 defects in Si and diamond by 26%, with every clear sign right. Most of those levels' shifts are largely the band's own. No other host was checked, and so no oxide or nitride.", "definitions": "Strain and stress are positive in tension. The conventional cell's a lies along x and its b in the plane of x and y, and tensors are listed as xx, yy, zz, yz, xz and xy. The elastic dipole is minus the formation energy's slope in the strain, with the atoms' chemical potentials fixed. The relaxation volume is that energy's slope in the pressure, where 1 Å³ is 6.24 meV/GPa. It's the crystal's change of volume at a fixed number of sites. An atom's listed neighbours are only its nearest, and may leave out bonds that are over about a tenth longer. So these volumes and the series leave out the new site that a vacancy's atom may take elsewhere, which its formation volume and enthalpy would include. A charged defect's values depend on where its electrons go, and have the Fermi level tied to the valence band's top unless they name the conduction band. Where a strain splits either edge, dipoles and slopes take its mean, while the series takes the highest valence state and the lowest conduction one. Under biaxial strain the crystal is a film on the named plane with a free face, and under uniaxial stress a bar along the named direction with free sides, both by linear elasticity. The values hold only for the printed form and its copies under the host's symmetry. Any form on an unlike site or along an unlike bond wasn't strained, though it can lie close in energy and have slopes of the other sign.", "notes": ["By the search it can also take the charge -3, +2 and +3, at which it wasn't strained.", "All the methods share a supercell and k-point that needn't have the host's symmetry. Where an unpaired electron has nearly equal orbitals to choose from, that can pick one or turn the dipole."], "host_crystal": {"space_group": "P2_1/c", "a_b_c_Å": {"HSE06": [5.15, 5.197, 5.323], "DD-r²SCAN": [5.135, 5.199, 5.305], "r²SCAN": [5.153, 5.225, 5.33]}, "β_in_HSE06_degrees": 99.6, "volume_per_atom_Å3": {"HSE06": 11.71, "DD-r²SCAN": 11.65, "r²SCAN": 11.8}, "bulk_modulus_GPa": {"HSE06": 203, "DD-r²SCAN": 185, "r²SCAN": 176}, "elastic_constants_in_HSE06_GPa": {"C11": 344, "C12": 177, "C13": 107, "C15": 45, "C22": 393, "C23": 170, "C25": -6, "C33": 293, "C35": 1, "C44": 87, "C46": -10, "C55": 92, "C66": 130}, "band_gap_eV": {"HSE06": 5.3, "DD-r²SCAN": 6.02, "r²SCAN": 4.15}, "gap_under_pressure_meV_per_GPa": {"HSE06": -3.6, "DD-r²SCAN": 1.9, "r²SCAN": 0.8}, "dipole_to_add_per_unit_charge_for_the_conduction_band_in_HSE06_eV": [0.1, 3.7, -3.5, 0.0, -2.1, 0.0]}, "states": [{"charge": 1, "net_spin_μB": 0, "structure_in_HSE06": {"point_group_within_0.1_Å": "1", "in_words": "One Ta has 6 O at 1.93 to 2.24 Å, and lies on a site of Zr, which in the perfect crystal has 7 neighbours at a mean 2.15 Å. A site of O, which in the perfect crystal has 4 neighbours at a mean 2.21 Å, is empty, with 2 Zr at 2.15 Å, 1 Ta at 2.23 Å and 1 Zr at 2.30 Å from its middle.", "nearest_atoms_Å": ["Ta -0.57 0.51 -0.81", "O -1.71 -0.89 -0.12", "O -2.21 1.60 -1.09", "O 0.12 1.85 0.53", "O 0.94 -0.53 -1.65", "O -1.30 -0.14 -2.66", "Zr 1.22 0.97 2.23", "Zr -1.00 -1.61 1.80", "O 0.51 2.05 -2.03", "Zr 1.71 -2.09 -0.40"]}, "Bader_charges_and_volumes_in_HSE06": "Ta +2.59 e and 12.4 Å³; the perfect host's O -1.36 e and 12.7 Å³; the perfect host's Zr +2.73 e and 9.8 Å³", "elastic_dipole_eV": {"HSE06": [-7.8, -5.8, -3.9, 1.2, 0.0, -0.8], "DD-r²SCAN": [-8.7, -6.3, -5.6, 1.2, 0.0, -0.7], "r²SCAN": [-8.1, -5.8, -5.2, 1.1, 0.1, -0.7]}, "relaxation_volume_Å3": {"HSE06": -4.5, "DD-r²SCAN": -6.0, "r²SCAN": -5.9}, "relaxation_volume_with_the_Fermi_level_at_the_conduction_band_Å3": {"HSE06": -5.1, "DD-r²SCAN": -5.7, "r²SCAN": -5.8}, "slopes_of_the_formation_energy": {"meV_per_%_of_biaxial_strain": {"(0 0 1)": {"HSE06": 99, "DD-r²SCAN": 94, "r²SCAN": 87}}, "meV_per_%_of_strain_under_uniaxial_stress": {"[1 0 0]": {"HSE06": 49, "DD-r²SCAN": 58, "r²SCAN": 54}}}}, {"charge": 0, "net_spin_μB": 1, "structure_in_HSE06": {"point_group_within_0.04_Å": "1", "in_words": "One Ta has 6 O at 2.03 to 2.21 Å, and lies on a site of Zr, which in the perfect crystal has 7 neighbours at a mean 2.15 Å. A site of O, which in the perfect crystal has 4 neighbours at a mean 2.21 Å, is empty, with 1 Ta at 2.04 Å and 3 Zr at 2.13 to 2.27 Å from its middle. The largest moments, in μB, are 0.61 on Ta.", "nearest_atoms_Å": ["Ta -0.75 0.52 0.47", "O -2.04 -0.84 1.26", "O -1.51 -0.03 -1.34", "O -2.49 1.69 0.20", "Zr 1.38 -1.99 0.94", "O 0.30 -0.43 2.08", "O -0.16 2.02 1.90", "O 0.25 2.11 -0.69", "Zr -0.40 -1.57 -2.06", "Zr 1.85 1.05 -1.67"]}, "Bader_charges_and_volumes_in_HSE06": "Ta +1.95 e and 16.0 Å³", "elastic_dipole_eV": {"HSE06": [-5.2, -5.6, -6.1, -1.0, -0.5, 0.3], "DD-r²SCAN": [-5.2, -5.9, -5.8, -1.0, -0.6, 0.5], "r²SCAN": [-5.2, -5.9, -6.0, -0.8, -0.6, 0.4]}, "relaxation_volume_Å3": {"HSE06": -4.4, "DD-r²SCAN": -4.6, "r²SCAN": -5.0}, "slopes_of_the_formation_energy": {"meV_per_%_of_biaxial_strain": {"(0 0 1)": {"HSE06": 49, "DD-r²SCAN": 50, "r²SCAN": 49}}, "meV_per_%_of_strain_under_uniaxial_stress": {"[1 0 0]": {"HSE06": 19, "DD-r²SCAN": 21, "r²SCAN": 20}}}}, {"charge": -1, "net_spin_μB": 0, "structure_in_HSE06": {"point_group_within_0.1_Å": "1", "in_words": "One Ta has 6 O at 2.00 to 2.23 Å, and lies 0.22 Å from a site of Zr, which in the perfect crystal has 7 neighbours at a mean 2.15 Å. A site of O, which in the perfect crystal has 4 neighbours at a mean 2.21 Å, is empty, with 1 Ta at 1.94 Å, 1 Zr at 2.04 Å and 2 Zr at 2.20 to 2.24 Å from its middle.", "nearest_atoms_Å": ["Ta -0.72 0.49 0.43", "O -1.53 0.03 -1.33", "Zr 1.29 -1.92 0.92", "O -2.09 -0.83 1.30", "O 0.28 -0.40 2.13", "O -2.53 1.71 0.23", "Zr -0.42 -1.56 -1.98", "O 0.20 2.17 -0.65", "Zr 1.80 1.06 -1.63", "O -0.18 2.05 1.93"]}, "Bader_charges_and_volumes_in_HSE06": "Ta +1.72 e and 16.4 Å³", "elastic_dipole_eV": {"HSE06": [-2.1, -4.1, -9.2, -0.6, -1.3, 1.2], "DD-r²SCAN": [-1.4, -4.4, -7.6, -0.5, -1.6, 1.4], "r²SCAN": [-1.6, -4.6, -7.4, -0.4, -1.8, 1.2]}, "relaxation_volume_Å3": {"HSE06": -4.3, "DD-r²SCAN": -3.8, "r²SCAN": -4.0}, "relaxation_volume_with_the_Fermi_level_at_the_conduction_band_Å3": {"HSE06": -3.7, "DD-r²SCAN": -4.1, "r²SCAN": -4.1}, "slopes_of_the_formation_energy": {"meV_per_%_of_biaxial_strain": {"(0 0 1)": {"HSE06": -31, "DD-r²SCAN": -25, "r²SCAN": -18}}, "meV_per_%_of_strain_under_uniaxial_stress": {"[1 0 0]": {"HSE06": -15, "DD-r²SCAN": -16, "r²SCAN": -17}}}}], "levels": [{"transition": "(+1/0)", "notes": ["These charges' lowest forms are different centres, on unlike sites, along unlike axes or with their parts exchanged. So this level and its shifts hold only if the defect can move from one to the other."], "above_the_valence_band_eV": {"HSE06": 4.4, "DD-r²SCAN": 4.76, "r²SCAN": 3.65}, "growth_of_its_distance_from_the_valence_band_meV_per_GPa": {"HSE06": 1, "DD-r²SCAN": 9, "r²SCAN": 6}, "growth_of_its_distance_from_the_conduction_band_meV_per_GPa": {"HSE06": -4, "DD-r²SCAN": -7, "r²SCAN": -5}}, {"transition": "(0/-1)", "above_the_valence_band_eV": {"HSE06": 4.91, "DD-r²SCAN": 5.38, "r²SCAN": 4.05}, "growth_of_its_distance_from_the_valence_band_meV_per_GPa": {"HSE06": 1, "DD-r²SCAN": 5, "r²SCAN": 6}, "growth_of_its_distance_from_the_conduction_band_meV_per_GPa": {"HSE06": -4, "DD-r²SCAN": -3, "r²SCAN": -5}}], "agreement_of_the_methods": "Each of the defect's volumes and slopes has 3 methods. Of the 15 that aren't close to zero, they agree on every sign, and their range is a median 13% of the largest size. They agree on the order of the charges' volumes.", "series_in_HSE06": {"hydrostatic_pressure": {"volume_change_%": [-1.5, 0.0, 1.5], "pressure_GPa": [2.91, 0.0, -3.05], "band_gap_eV": [5.294, 5.296, 5.311], "charge_+1": {"change_in_formation_energy_meV": [-98, 0, 71], "the_same_at_the_conduction_band_meV": [-101, 0, 86], "mean_distance_from_Ta_to_its_5_nearest_O_Å": [2.008, 2.011, 2.013], "mean_distance_from_an_empty_site_of_O_to_its_neighbours_Å": [2.192, 2.207, 2.223]}, "charge_0": {"change_in_formation_energy_meV": [-85, 0, 80], "mean_distance_from_Ta_to_its_6_nearest_O_Å": [2.105, 2.116, 2.127], "mean_distance_from_an_empty_site_of_O_to_its_neighbours_Å": [2.153, 2.169, 2.185]}, "charge_-1": {"change_in_formation_energy_meV": [-73, 0, 85], "mean_distance_from_Ta_to_its_6_nearest_O_Å": [2.134, 2.145, 2.156], "mean_distance_from_an_empty_site_of_O_to_its_neighbours_Å": [2.094, 2.106, 2.119]}, "(+1/0)_between_different_centres_above_the_valence_band_eV": [4.415, 4.402, 4.41], "(0/-1)_above_the_valence_band_eV": [4.919, 4.907, 4.913]}, "biaxial_strain_on_(0 0 1)": {"strain_%": [-2.0, -1.0, 0.0, 1.0, 2.0], "stress_GPa": [-8.19, -4.09, 0.0, 3.97, 7.74], "volume_change_per_unit_strain": 1.05, "band_gap_eV": [5.553, 5.396, 5.296, 5.226, 5.17], "rise_of_the_valence_top_beyond_its_mean_slope_meV": [-42, -12, 0, -10, -36], "charge_+1": {"change_in_formation_energy_meV": [-281, -121, 0, 80, 122], "the_same_at_the_conduction_band_meV": [-24, -22, 0, 10, -4], "mean_distance_from_Ta_to_its_5_nearest_O_Å": [1.995, 2.003, 2.011, 2.017, 2.021], "mean_distance_from_an_empty_site_of_O_to_its_neighbours_Å": [2.189, 2.198, 2.207, 2.217, 2.227]}, "charge_0": {"change_in_formation_energy_meV": [-145, -61, 0, 37, 53], "mean_distance_from_Ta_to_its_6_nearest_O_Å": [2.102, 2.108, 2.116, 2.124, 2.133], "mean_distance_from_an_empty_site_of_O_to_its_neighbours_Å": [2.151, 2.16, 2.169, 2.178, 2.187]}, "charge_-1": {"change_in_formation_energy_meV": [62, 32, 0, -35, -79], "mean_distance_from_Ta_to_its_6_nearest_O_Å": [2.127, 2.135, 2.145, 2.156, 2.168], "mean_distance_from_an_empty_site_of_O_to_its_neighbours_Å": [2.09, 2.098, 2.106, 2.114, 2.12]}, "(+1/0)_between_different_centres_above_the_valence_band_eV": [4.538, 4.462, 4.402, 4.359, 4.332], "(0/-1)_above_the_valence_band_eV": [5.113, 4.999, 4.907, 4.835, 4.776]}, "uniaxial_stress_along_[1 0 0]": {"strain_%": [-1.0, 0.0, 1.0], "stress_GPa": [-2.3, 0.0, 2.43], "volume_change_per_unit_strain": 0.47, "band_gap_eV": [5.296, 5.296, 5.285], "charge_+1": {"change_in_formation_energy_meV": [-50, 0, 45], "the_same_at_the_conduction_band_meV": [-50, 0, 34], "mean_distance_from_Ta_to_its_5_nearest_O_Å": [2.009, 2.011, 2.012], "mean_distance_from_an_empty_site_of_O_to_its_neighbours_Å": [2.204, 2.207, 2.211]}, "charge_0": {"change_in_formation_energy_meV": [-21, 0, 18], "mean_distance_from_Ta_to_its_6_nearest_O_Å": [2.114, 2.116, 2.118], "mean_distance_from_an_empty_site_of_O_to_its_neighbours_Å": [2.165, 2.169, 2.173]}, "charge_-1": {"change_in_formation_energy_meV": [13, 0, -15], "mean_distance_from_Ta_to_its_6_nearest_O_Å": [2.143, 2.145, 2.147], "mean_distance_from_an_empty_site_of_O_to_its_neighbours_Å": [2.105, 2.106, 2.109]}, "(+1/0)_between_different_centres_above_the_valence_band_eV": [4.431, 4.402, 4.375], "(0/-1)_above_the_valence_band_eV": [4.94, 4.907, 4.874]}}, "run_times": ["HSE06 relaxation and search for lower states of the perfect supercell, in the DFT code (144 atoms): 37 s on one H200.", "HSE06 relaxation and search for lower states, in the DFT code, 3 runs (143 atoms): 34 to 46 s each on one H100.", "HSE06 relaxations and searches for lower states under strain of the perfect supercell, in the DFT code, 2 runs (144 atoms): 54 to 107 s each on one H100.", "HSE06 relaxations and searches for lower states under strain of the perfect supercell, in the DFT code (144 atoms): 51 s on one H200.", "HSE06 relaxations and searches for lower states under strain, in the DFT code, 3 runs (143 atoms): 230 to 411 s each on one H100.", "DD-r²SCAN relaxation and search for lower states of the perfect supercell, in the DFT code (144 atoms): 49 s on one H200.", "DD-r²SCAN relaxation and search for lower states, in the DFT code, 3 runs (143 atoms): 55 to 78 s each on one H100.", "r²SCAN relaxation and search for lower states of the perfect supercell, in the DFT code (144 atoms): 147 s on 8 vCPUs (AMD EPYC).", "r²SCAN relaxation and search for lower states, in the DFT code, 3 runs (143 atoms): 460 to 772 s each on 8 vCPUs (AMD EPYC 9755)."]}